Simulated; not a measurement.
{"material": "I4₁/a AgTcO₄(001) on 4H SiC(11-20)", "family": "junctions of semiconductors and insulators", "design": {"substrate": "SiC 4H", "film": "AgTcO4", "fit": 1}, "method": "One abrupt interface between two stoichiometric slabs in vacuum, at 0 K, with the film strained to the substrate. Indices are on the axes of each space group's standard setting. Each crystal was relaxed beforehand in r²SCAN+rVV10 in VASP. The learned potential PET-MAD ranked its faces and endings, and with D3 chose the arrangement, and but for magnetic metals and some other magnets set the film's thinning and inner displacements and each slab's far face, which DFT holds as they are. r²SCAN+rVV10 in our DFT code (PAW, 480 eV, dipole correction) relaxed up to 6 Å on each side of the interface, and the same atoms of each slab alone, for up to three pairs of endings. The values are those of the pair with the highest work of separation less the cost of its two cuts, which is the potential's less what the bare slabs gain in DFT. Band edges are those of the unstrained bulk crystals in HSE06, plus any spin–orbit shift from r²SCAN in VASP, lined up by the atoms' potentials in each slab's middle, and followed to the interface along any field there.", "check_against_measurements": {"summary": "The valence offsets were compared with published measurements on 103 pairs, whatever face was measured, and the conduction offsets on 40, many of them derived from measured gaps. They were 0.91 and 0.93 eV off (root mean square). Half of the valence offsets were within 0.38 eV, but 19 missed by over 1 eV, and the worst by 3.9 eV. Sorted afterwards, those with a face that is said to be made neutral by a partly filled plane, or with a warning of a field, did no better than predicting no change, and those with a gap of over 6 eV were about 1.2 eV off. The work and the dipole are unchecked. About a fifth of the library was added after this comparison: most of its magnets, ordered alloys and semimetals, every crystal of over 24 atoms, and those with Pr, Nd or a noble gas.", "properties": {"valence offset": {"bar": "missed, with a mean error in a change of 0.92 eV, against a bar of 0.35 and 1.76 for predicting no change", "least_change_taken_as_resolved": "0.95 eV"}, "conduction offset": {"bar": "missed, with a mean error in a change of 0.70 eV, against a bar of 0.35 and 1.42 for predicting no change", "least_change_taken_as_resolved": "0.95 eV"}}}, "warnings": ["Nothing tests how far the two crystals would react in time, or whether this interface could be grown. Other faces, endings or oxygen contents can give very different values."], "caution": "Some of these results are doubtful; see the notes after them.", "substrate": {"formula": "SiC", "space_group": "P6_3mc (4H)", "lattice_lengths_A": [3.074, 3.074, 10.063], "face": "(11-20)", "cells_in_the_ending": 1, "outer_planes_before_relaxing": "Si₄C₄, Si₄C₄ at 1.5 Å", "on_the_relaxed_bare_face": "each element's outermost atom lies at a depth of 0.0 Å for C and 0.2 Å for Si", "hse06_gap_eV": 3.14, "r2scan_rvv10_gap_without_spin_orbit_coupling_eV": 2.57, "spin_orbit_coupling_included": false, "bare_ionisation_energy_eV": 6.57, "bare_electron_affinity_eV": 3.43}, "film": {"formula": "AgTcO4", "space_group": "I4_1/a", "lattice_lengths_A": [5.227, 5.227, 11.446], "face": "(001)", "cells_in_the_ending": 1, "outer_planes_before_relaxing": "O₂, AgTc at 1.0 Å, O₂ at 1.9 Å, O₂ at 2.9 Å", "on_the_relaxed_bare_face": "each element's outermost atom lies at a depth of 0.0 Å for O, 1.0 Å for Tc and 1.0 Å for Ag", "note": "The lattice lengths are the unstrained crystal's, and the bare levels the strained film's.", "hse06_gap_eV": 2.52, "r2scan_rvv10_gap_without_spin_orbit_coupling_eV": 1.58, "spin_orbit_coupling_included": true, "bare_ionisation_energy_eV": 7.91, "bare_electron_affinity_eV": 5.39}, "fit": "2 cells of AgTcO₄(001) on 1 of SiC(11-20), with [100] along [1-100], in 53.6 Å² and 192 atoms; the film is strained by +1.9% and −3.7% in the plane and +1.2% along its normal", "values": {"valence_offset_eV": -1.55, "conduction_offset_eV": -2.17, "work_of_separation_J_per_m2": 2.41, "shortest_distance_across_A": 1.64, "interface_dipole_eV": -0.21, "alignment": "staggered (type II), with the lower conduction edge in AgTcO₄ and the higher valence edge in SiC"}, "standard_errors": {}, "definitions": {"valence_offset_eV": "The film's valence edge less the substrate's.", "conduction_offset_eV": "The film's conduction edge less the substrate's.", "work_of_separation_J_per_m2": "The energy to part the interface into two relaxed slabs, with the film still strained.", "shortest_distance_across_A": "The shortest distance between an atom of the substrate and one of the film.", "interface_dipole_eV": "How far joining raises the film's levels against the substrate's, from where a common vacuum level puts them."}, "search": ["the learned potential PET-MAD, with D3's dispersion, relaxed 32 placings, and has a work of separation of 2.58 J/m² for this one", "SiC ends, before relaxing and in one cell of its face, in Si₄C₄, Si₄C₄ at 1.5 Å", "AgTcO₄ ends, before relaxing and in one cell of its face, in O₂, AgTc at 1.0 Å, O₂ at 1.9 Å, O₂ at 2.9 Å"], "other_endings": [], "bonding": "shortest distance across 1.64 Å (O–Si, the film's atom first); contacts within 1.17 times their covalent radii and 0.7 Å of both atoms' shortest: O–Si 7.5 per nm² at 1.64–1.71 Å, Ag–C 3.7 per nm² at 2.20–2.24 Å, Tc–C 3.7 per nm² at 2.28 Å", "structure": {"cell_A": [[5.324, 0.0, 0.0], [0.0, 10.063, 0.0], [0.0, 0.0, 53.76]], "symbols": "Si Si Si Si C C C C Si Si Si Si C C C C Si Si Si Si C C C C Si Si Si Si C C C C Si Si Si Si C C C C Si Si Si Si C C C C Si Si Si Si C C C C Si Si Si Si C C C C Si Si Si Si C C C C Si Si Si Si C C C C Si Si Si Si C C C C Si Si Si Si C C C C O O Ag Tc O O O O Ag Tc O O O O Ag Tc O O O O Ag Tc O O O O Ag Tc O O O O Ag Tc O O O O Ag Tc O O O O Ag Tc O O O O Ag Tc O O O O Ag Tc O O O O Ag Tc O O O O Ag Tc O O O O Ag Tc O O O O Ag Tc O O O O Ag Tc O O O O Ag Tc O O", "substrate_atoms": 96, "positions_from_the_learned_potential_A": [[2.85, 0.12, 6.96], [2.47, 5.15, 6.97], [1.08, 2.62, 6.99], [4.24, 7.65, 6.99], [2.64, 1.85, 6.72], [2.68, 6.88, 6.73], [0.9, 4.35, 6.8], [4.42, 9.38, 6.81], [0.02, 10.05, 8.24], [5.3, 5.02, 8.24], [3.54, 2.51, 8.21], [1.78, 7.54, 8.21], [5.3, 1.87, 8.26], [0.02, 6.9, 8.26], [3.55, 4.39, 8.26], [1.77, 9.42, 8.26], [2.67, 10.06, 9.83], [2.65, 5.03, 9.82], [0.88, 2.52, 9.83], [4.44, 7.55, 9.83], [2.66, 1.89, 9.8], [2.66, 6.92, 9.8], [0.87, 4.41, 9.81], [4.45, 9.44, 9.81], [0.0, 10.06, 11.35], [5.32, 5.03, 11.35], [3.55, 2.51, 11.34], [1.78, 7.54, 11.34], [5.32, 1.88, 11.35], [0.0, 6.91, 11.35], [3.55, 4.41, 11.35], [1.78, 9.44, 11.35], [2.66, 10.06, 12.88], [2.66, 5.03, 12.88], [0.89, 2.52, 12.88], [4.44, 7.55, 12.88], [2.66, 1.88, 12.88], [2.66, 6.92, 12.88], [0.89, 4.41, 12.88], [4.44, 9.44, 12.88], [0.0, 10.06, 14.42], [0.0, 5.03, 14.42], [3.55, 2.52, 14.42], [1.77, 7.55, 14.42], [0.0, 1.88, 14.42], [0.0, 6.92, 14.42], [3.55, 4.41, 14.42], [1.77, 9.44, 14.42], [2.66, 10.06, 15.96], [2.66, 5.03, 15.96], [0.89, 2.52, 15.96], [4.44, 7.55, 15.96], [2.66, 1.88, 15.96], [2.66, 6.92, 15.96], [0.89, 4.41, 15.96], [4.44, 9.44, 15.96], [0.0, 10.06, 17.49], [0.0, 5.03, 17.49], [3.55, 2.52, 17.49], [1.77, 7.55, 17.49], [0.0, 1.88, 17.49], [0.0, 6.92, 17.49], [3.55, 4.41, 17.49], [1.77, 9.44, 17.49], [2.67, 0.0, 19.03], [2.66, 5.03, 19.03], [0.88, 2.51, 19.05], [4.44, 7.55, 19.04], [2.66, 1.89, 19.02], [2.67, 6.91, 19.02], [0.88, 4.41, 19.02], [4.44, 9.44, 19.02], [0.01, 10.06, 20.57], [5.32, 5.02, 20.57], [3.54, 2.52, 20.58], [1.78, 7.55, 20.56], [5.31, 1.88, 20.58], [0.01, 6.92, 20.57], [3.54, 4.41, 20.55], [1.79, 9.44, 20.54], [2.69, 0.02, 22.1], [2.65, 5.01, 22.12], [0.85, 2.5, 22.18], [4.45, 7.56, 22.15], [2.64, 1.89, 22.1], [2.7, 6.9, 22.08], [0.88, 4.4, 22.08], [4.45, 9.44, 22.08], [0.06, 10.05, 23.63], [5.26, 5.04, 23.59], [3.52, 2.55, 23.65], [1.76, 7.55, 23.53], [5.26, 1.85, 23.71], [0.05, 6.9, 23.61], [3.57, 4.38, 23.56], [1.76, 9.39, 23.5], [2.25, 9.23, 47.03], [5.27, 5.89, 47.04], [3.76, 7.56, 46.01], [1.1, 0.01, 46.09], [0.26, 8.89, 45.13], [1.92, 6.23, 45.13], [4.53, 6.26, 44.04], [2.97, 8.87, 44.04], [1.09, 7.56, 43.11], [3.76, 0.01, 43.09], [2.54, 5.81, 42.14], [4.99, 9.31, 42.15], [4.99, 6.8, 41.07], [2.53, 8.32, 41.07], [1.1, 0.02, 40.16], [3.76, 7.56, 40.12], [3.02, 6.35, 39.15], [4.5, 8.78, 39.16], [1.83, 8.78, 38.2], [0.35, 6.35, 38.2], [3.76, 0.01, 37.2], [1.1, 7.56, 37.24], [5.2, 8.33, 36.29], [2.33, 6.8, 36.29], [2.33, 9.32, 35.27], [5.19, 5.81, 35.28], [3.76, 7.56, 34.37], [1.1, 0.02, 34.33], [0.35, 8.86, 33.36], [1.84, 6.27, 33.36], [4.5, 6.27, 32.41], [3.01, 8.86, 32.41], [1.09, 7.56, 31.4], [3.76, 0.01, 31.44], [2.53, 5.81, 30.5], [4.99, 9.31, 30.5], [4.86, 6.77, 29.26], [2.42, 8.29, 29.46], [0.86, 9.99, 28.55], [3.45, 7.35, 28.45], [2.6, 6.04, 27.73], [4.02, 8.38, 27.18], [1.28, 8.65, 26.8], [5.07, 6.15, 26.36], [2.65, 9.87, 25.47], [0.26, 7.65, 25.75], [4.71, 9.19, 24.89], [2.11, 7.09, 25.08], [2.25, 4.2, 47.03], [5.27, 0.85, 47.04], [3.76, 2.52, 46.01], [1.1, 5.04, 46.09], [0.26, 3.86, 45.13], [1.92, 1.2, 45.13], [4.53, 1.23, 44.04], [2.97, 3.84, 44.04], [1.09, 2.53, 43.11], [3.76, 5.04, 43.09], [2.54, 0.78, 42.14], [4.99, 4.28, 42.15], [4.99, 1.77, 41.07], [2.53, 3.29, 41.07], [1.1, 5.05, 40.16], [3.76, 2.53, 40.12], [3.02, 1.32, 39.15], [4.5, 3.75, 39.16], [1.83, 3.75, 38.2], [0.35, 1.31, 38.2], [3.76, 5.05, 37.2], [1.1, 2.53, 37.24], [5.2, 3.29, 36.29], [2.33, 1.77, 36.29], [2.33, 4.28, 35.27], [5.19, 0.77, 35.28], [3.76, 2.53, 34.37], [1.1, 5.05, 34.33], [0.35, 3.83, 33.36], [1.84, 1.24, 33.36], [4.5, 1.23, 32.41], [3.01, 3.83, 32.41], [1.09, 2.53, 31.4], [3.76, 5.05, 31.44], [2.53, 0.78, 30.5], [4.99, 4.28, 30.5], [5.02, 1.85, 29.06], [2.75, 3.28, 29.32], [0.82, 4.74, 28.53], [3.65, 2.41, 28.14], [2.89, 0.96, 27.62], [4.45, 3.35, 26.84], [1.84, 3.41, 26.99], [0.27, 1.11, 26.35], [2.99, 5.03, 25.59], [0.83, 2.57, 25.7], [0.69, 4.28, 24.84], [2.54, 2.06, 24.9]], "relaxed_positions_A": [[2.85, 0.12, 6.96], [2.47, 5.15, 6.97], [1.08, 2.62, 6.99], [4.24, 7.65, 6.99], [2.64, 1.85, 6.72], [2.68, 6.88, 6.73], [0.9, 4.35, 6.8], [4.42, 9.38, 6.81], [0.02, 10.05, 8.24], [5.3, 5.02, 8.24], [3.54, 2.51, 8.21], [1.78, 7.54, 8.21], [5.3, 1.87, 8.26], [0.02, 6.9, 8.26], [3.55, 4.39, 8.26], [1.77, 9.42, 8.26], [2.67, 10.06, 9.83], [2.65, 5.03, 9.82], [0.88, 2.52, 9.83], [4.44, 7.55, 9.83], [2.66, 1.89, 9.8], [2.66, 6.92, 9.8], [0.87, 4.41, 9.81], [4.45, 9.44, 9.81], [0.0, 10.06, 11.35], [5.32, 5.03, 11.35], [3.55, 2.51, 11.34], [1.78, 7.54, 11.34], [5.32, 1.88, 11.35], [0.0, 6.91, 11.35], [3.55, 4.41, 11.35], [1.78, 9.44, 11.35], [2.66, 10.06, 12.88], [2.66, 5.03, 12.88], [0.89, 2.52, 12.88], [4.44, 7.55, 12.88], [2.66, 1.88, 12.88], [2.66, 6.92, 12.88], [0.89, 4.41, 12.88], [4.44, 9.44, 12.88], [0.0, 10.06, 14.42], [0.0, 5.03, 14.42], [3.55, 2.52, 14.42], [1.77, 7.55, 14.42], [0.0, 1.88, 14.42], [0.0, 6.92, 14.42], [3.55, 4.41, 14.42], [1.77, 9.44, 14.42], [2.66, 10.06, 15.96], [2.66, 5.03, 15.96], [0.89, 2.52, 15.96], [4.44, 7.55, 15.96], [2.66, 1.88, 15.96], [2.66, 6.92, 15.96], [0.89, 4.41, 15.96], [4.44, 9.44, 15.96], [0.0, 10.06, 17.49], [0.0, 5.03, 17.49], [3.55, 2.52, 17.49], [1.77, 7.55, 17.49], [0.0, 1.88, 17.49], [0.0, 6.92, 17.49], [3.55, 4.41, 17.49], [1.77, 9.44, 17.49], [2.67, 0.0, 19.03], [2.66, 5.03, 19.03], [0.88, 2.51, 19.04], [4.44, 7.55, 19.04], [2.66, 1.89, 19.03], [2.67, 6.91, 19.03], [0.89, 4.41, 19.03], [4.44, 9.44, 19.03], [0.01, 10.06, 20.57], [5.32, 5.03, 20.57], [3.54, 2.52, 20.58], [1.79, 7.55, 20.56], [5.31, 1.88, 20.59], [0.02, 6.92, 20.58], [3.55, 4.4, 20.56], [1.78, 9.44, 20.55], [2.68, 0.02, 22.1], [2.66, 5.02, 22.11], [0.85, 2.5, 22.17], [4.45, 7.56, 22.13], [2.64, 1.89, 22.11], [2.71, 6.9, 22.08], [0.89, 4.4, 22.1], [4.44, 9.44, 22.1], [0.05, 10.05, 23.61], [5.31, 5.02, 23.62], [3.5, 2.54, 23.66], [1.77, 7.55, 23.5], [5.26, 1.85, 23.74], [0.07, 6.89, 23.61], [3.59, 4.38, 23.57], [1.75, 9.4, 23.52], [2.21, 9.22, 47.01], [5.23, 5.87, 47.02], [3.72, 7.54, 45.99], [1.06, -0.0, 46.07], [0.23, 8.88, 45.11], [1.88, 6.22, 45.11], [4.5, 6.24, 44.02], [2.94, 8.85, 44.02], [1.06, 7.54, 43.09], [3.72, -0.0, 43.07], [2.5, 5.8, 42.12], [4.95, 9.29, 42.13], [4.95, 6.78, 41.05], [2.5, 8.31, 41.05], [1.06, 0.0, 40.15], [3.72, 7.55, 40.1], [2.98, 6.33, 39.13], [4.46, 8.77, 39.14], [1.8, 8.77, 38.19], [0.32, 6.33, 38.18], [3.72, -0.0, 37.18], [1.06, 7.55, 37.22], [5.16, 8.31, 36.27], [2.29, 6.78, 36.27], [2.29, 9.3, 35.26], [5.16, 5.79, 35.26], [3.72, 7.55, 34.35], [1.06, 0.0, 34.31], [0.32, 8.85, 33.34], [1.8, 6.25, 33.35], [4.46, 6.25, 32.39], [2.98, 8.85, 32.39], [1.06, 7.55, 31.39], [3.72, -0.0, 31.43], [2.5, 5.79, 30.48], [4.95, 9.3, 30.48], [4.83, 6.76, 29.27], [2.4, 8.28, 29.5], [0.88, 9.99, 28.57], [3.43, 7.35, 28.46], [2.58, 6.05, 27.71], [4.02, 8.47, 27.26], [1.28, 8.45, 26.92], [4.9, 6.25, 26.35], [2.62, 9.89, 25.52], [0.23, 7.7, 25.73], [4.69, 9.17, 24.9], [2.07, 7.13, 25.09], [2.21, 4.18, 47.01], [5.23, 0.84, 47.02], [3.72, 2.51, 45.99], [1.06, 5.03, 46.07], [0.23, 3.85, 45.11], [1.88, 1.19, 45.11], [4.5, 1.21, 44.02], [2.94, 3.82, 44.02], [1.06, 2.51, 43.09], [3.72, 5.03, 43.07], [2.5, 0.77, 42.12], [4.95, 4.26, 42.13], [4.95, 1.75, 41.05], [2.5, 3.27, 41.05], [1.06, 5.03, 40.15], [3.72, 2.52, 40.1], [2.98, 1.3, 39.13], [4.46, 3.74, 39.14], [1.8, 3.73, 38.19], [0.32, 1.3, 38.18], [3.72, 5.03, 37.18], [1.06, 2.51, 37.22], [5.16, 3.28, 36.27], [2.29, 1.75, 36.27], [2.29, 4.27, 35.26], [5.16, 0.76, 35.26], [3.72, 2.52, 34.35], [1.06, 5.03, 34.31], [0.32, 3.82, 33.34], [1.8, 1.22, 33.35], [4.46, 1.22, 32.39], [2.98, 3.81, 32.39], [1.06, 2.51, 31.39], [3.72, 5.03, 31.43], [2.5, 0.76, 30.48], [4.95, 4.27, 30.48], [4.98, 1.86, 29.12], [2.69, 3.28, 29.34], [0.8, 4.79, 28.52], [3.62, 2.4, 28.19], [2.87, 0.94, 27.64], [4.42, 3.32, 26.88], [1.8, 3.39, 27.02], [0.31, 1.07, 26.39], [3.0, 5.04, 25.58], [0.8, 2.56, 25.73], [0.73, 4.33, 24.91], [2.53, 2.1, 24.94]], "largest_force_eV_per_A": 0.077}, "notes_on_the_results": {"warnings": ["The joined cell has next to no gap in r²SCAN, so the offsets depend on how the states there are filled.", "The joined cell has rearranged, moving an atom of O in AgTcO₄ by 1.4 Å, and another search could end elsewhere."]}, "run_times": ["structure search with the learned potential PET-MAD and D3 (192 atoms): 585 s on 16 vCPUs (Intel Xeon).", "r²SCAN+rVV10 potentials and edges of a bulk crystal in our DFT code, 2 runs (8 to 12 atoms): 7 to 9 s each on 16 vCPUs (AMD EPYC).", "HSE06 band edges of a bulk crystal in our DFT code, 2 runs (8 to 12 atoms): 6 to 22 s each on 16 vCPUs (AMD EPYC, Intel Xeon).", "r²SCAN+rVV10 relaxation of a slab in our DFT code, 3 runs (96 to 192 atoms): 48 to 1,126 s each on 16 vCPUs (AMD EPYC, Intel Xeon).", "r²SCAN+rVV10 single point of a slab in our DFT code, 3 runs (96 to 192 atoms): 30 to 278 s each on 16 vCPUs (AMD EPYC)."]}